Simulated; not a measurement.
{"material": "Pnma Ir₂Si(100) on F-43m SiGe(110)", "family": "metals on semiconductors and insulators", "design": {"substrate": "SiGe", "film": "Ir2Si", "fit": 1}, "method": "One abrupt interface between two stoichiometric slabs in vacuum, at 0 K, with the film strained to the substrate. Indices are on the axes of each space group's standard setting. Each crystal was relaxed beforehand in r²SCAN+rVV10 in VASP. The learned potential PET-MAD ranked its faces and endings, and with D3 chose the arrangement, and but for magnetic metals and some other magnets set the film's thinning and inner displacements and each slab's far face, which DFT holds as they are. r²SCAN+rVV10 in our DFT code (PAW, 480 eV, dipole correction) relaxed up to 6 Å on each side of the interface, and the same atoms of each slab alone, for up to three pairs of endings. The values are those of the pair with the highest work of separation less the cost of its two cuts, which is the potential's less what the bare slabs gain in DFT. Band edges are those of the unstrained bulk crystals in HSE06, plus any spin–orbit shift from r²SCAN in VASP, lined up by the atoms' potentials in each slab's middle, and followed to the interface along any field there.", "check_against_measurements": {"summary": "The barriers were compared with published measurements on 249 pairs, whatever face was measured and with a pair's two barriers related by its measured gap, and were 0.45 eV off for electrons and 0.53 for holes (root mean square), with the largest misses on wide gaps. Their differences between two substrates under one metal beat predicting none, though for electrons only narrowly without the gaps of over 5 eV, but those between two metals on one substrate didn't: they were 0.44 eV off against 0.38, though 70% of those measured at 0.2 eV or more had the right sign. The works were compared with those of 62 pairs, mostly from liquid drops on ceramics or glass and then raised by 28% (the median by which the solid metals' calculated surface energies exceed their liquids' measured surface tensions), and were 0.76 J/m² too high on average, most of all on nitrides, SiC and diamond, and their differences were worse than predicting none (1.04 against 0.54 J/m²). The dipole is unchecked. Where two metals' barriers were calculated to differ by 0.65 eV or more, the measured difference was typically a third of that, so a ranking of metals is the calculation's, and may not hold in real contacts. The 25 electron barriers that were calculated at 0.6 eV or less, with 1.5 eV or more for holes, were 0.5 eV too low on average. About a fifth of the library was added after this comparison: most of its magnets, ordered alloys and semimetals, every crystal of over 24 atoms, and those with Pr, Nd or a noble gas. Eleven electron barriers with those metals, seven of them Cr's, were then 0.77 eV off, or 0.43 without Cr on BN, which was 2.2 eV too low. Three more were stopped unfinished.", "properties": {"electron barrier": {"bar": "missed, with an error in a change of substrate of 0.63 eV, against a bar of 0.40 and 1.31 for predicting no change", "least_change_taken_as_resolved": "0.65 eV"}, "hole barrier": {"bar": "missed, with an error in a change of substrate of 0.80 eV, against a bar of 0.40 and 1.71 for predicting no change", "least_change_taken_as_resolved": "0.8 eV"}}, "failed": {"a barrier's change between two metals on one substrate": "an error of 0.44 eV, against a bar of 0.40 and 0.38 for predicting no change", "work of separation": "an error in a change of 1.04 J/m², against a bar of 0.45 and 0.54 for predicting no change"}}, "known_limit": "Against measurements of liquid metals on crystals with a gap, this method's works of separation did worse than predicting no change. They are those of ideal, clean faces, and can be many times the measured ones, above all on diamond, SiC and nitrides. Our DFT code often warns that a k-mesh, which is shifted off Γ, lacks the crystal's symmetry. For 107 bulk crystals with that warning, the HSE06 gaps were within 0.1 eV of VASP's. Its effect on the slabs is untested.", "warnings": ["Nothing tests how far the two crystals would react in time, or whether this interface could be grown. Other faces, endings or oxygen contents can give very different values."], "caution": "Some of these results are doubtful; see the notes after them.", "substrate": {"formula": "SiGe", "space_group": "F-43m", "lattice_lengths_A": [5.53, 5.53, 5.53], "face": "(110)", "cells_in_the_ending": 1, "outer_planes_before_relaxing": "SiGe, SiGe at 2.0 Å", "on_the_relaxed_bare_face": "each element's outermost atom lies at a depth of 0.0 Å for Ge and 0.8 Å for Si", "hse06_gap_eV": 1.01, "r2scan_rvv10_gap_without_spin_orbit_coupling_eV": 0.72, "spin_orbit_coupling_included": true, "bare_ionisation_energy_eV": 5.17, "bare_electron_affinity_eV": 4.16}, "film": {"formula": "Ir2Si", "space_group": "Pnma", "lattice_lengths_A": [5.265, 3.976, 7.646], "face": "(100)", "cells_in_the_ending": 1, "outer_planes_before_relaxing": "Ir₂, IrSi at 1.1 Å, IrSi at 1.8 Å, Ir₂ at 2.8 Å", "on_the_relaxed_bare_face": "each element's outermost atom lies at a depth of 0.0 Å for Si and 0.3 Å for Ir", "note": "The lattice lengths are the unstrained crystal's, and the bare levels the strained film's.", "bare_work_function_eV": 4.96}, "fit": "3 cells of Ir₂Si(100) on 4 of SiGe(110), with [010] along [1-10], in 86.5 Å² and 194 atoms; the film is strained by −1.7% and −3.5% in the plane and +3.3% along its normal", "values": {"electron_barrier_eV": 0.89, "hole_barrier_eV": 0.12, "work_of_separation_J_per_m2": 4.34, "shortest_distance_across_A": 2.29, "interface_dipole_eV": -0.09}, "standard_errors": {"electron_barrier_eV": 0.2, "hole_barrier_eV": 0.2, "interface_dipole_eV": 0.2}, "definitions": {"electron_barrier_eV": "The substrate's conduction edge less the Fermi level.", "hole_barrier_eV": "The Fermi level less the substrate's valence edge.", "work_of_separation_J_per_m2": "The energy to part the interface into two relaxed slabs, with the film still strained.", "shortest_distance_across_A": "The shortest distance between an atom of the substrate and one of the film.", "interface_dipole_eV": "How far joining raises the film's levels against the substrate's, from where a common vacuum level puts them.", "standard_errors": "Rough allowances for tied endings, a field in a slab, charge in r²SCAN's bands or a semimetal's gap on the k-mesh. They aren't statistical, and leave out the method's own error."}, "search": ["the learned potential PET-MAD, with D3's dispersion, relaxed 48 placings of 3 pairs of endings, and has a work of separation of 4.22 J/m² for this one", "SiGe ends, before relaxing and in one cell of its face, in SiGe, SiGe at 2.0 Å", "Ir₂Si ends, before relaxing and in one cell of its face, in Ir₂, IrSi at 1.1 Å, IrSi at 1.8 Å, Ir₂ at 2.8 Å", "the far face of SiGe, away from the interface, is capped with hydrogen, which the count of atoms includes"], "other_endings": ["in the same DFT with Ir₂Si ending in Ir, IrSi at 0.8 Å, IrSi at 1.5 Å, Ir₂ at 2.5 Å (the cut goes through a plane of Ir₂, and leaves it partly filled, with Ir), which ranks 0.92 J/m² behind: electron barrier 0.80 eV, hole barrier 0.21 eV, dipole −0.03 eV and work of separation 3.38 J/m², with a bare work function of 4.93 eV for Ir₂Si and Ir–Si nearest across (its joined cell's furthest atom, of Si, moved 1.13 Å; less sure, for states deep in a bare slab's gap and the start of a reaction or of mixing)", "in the same DFT with Ir₂Si ending in Ir, IrSi at 1.1 Å, IrSi at 1.8 Å, Ir₂ at 2.8 Å (the cut goes through a plane of Ir₂, and leaves it partly filled, with Ir), which ranks 1.00 J/m² behind: electron barrier 0.90 eV, hole barrier 0.11 eV, dipole −0.23 eV and work of separation 3.35 J/m², with a bare work function of 4.82 eV for Ir₂Si and Ir–Si nearest across (its joined cell's furthest atom, of Si, moved 1.19 Å; less sure, for charge in r²SCAN's own bands and states deep in a bare slab's gap)"], "bonding": "shortest distance across 2.29 Å (Ir–Si, the film's atom first); contacts within 1.17 times their covalent radii and 0.7 Å of both atoms' shortest: Ir–Si 11.6 per nm² at 2.29–2.82 Å, Ir–Ge 12.7 per nm² at 2.42–2.58 Å, Si–Si 1.2 per nm² at 2.47 Å, Si–Ge 1.2 per nm² at 2.61 Å", "structure": {"cell_A": [[3.911, 0.0, 0.0], [0.0, 22.122, 0.0], [0.0, 0.0, 50.4]], "symbols": "Ge Si Ge Si Ge Si Ge Si Ge Si Ge Si Ge Si Ge Si Ge Si Ge Si Ge Si Ge Si H H Ge Si Ge Si Ge Si Ge Si Ge Si Ge Si Ge Si Ge Si Ge Si Ge Si Ge Si Ge Si H H Ge Si Ge Si Ge Si Ge Si Ge Si Ge Si Ge Si Ge Si Ge Si Ge Si Ge Si Ge Si H H Ge Si Ge Si Ge Si Ge Si Ge Si Ge Si Ge Si Ge Si Ge Si Ge Si Ge Si Ge Si H H Ir Si Si Ir Ir Ir Ir Si Si Ir Ir Ir Ir Si Si Ir Ir Ir Ir Si Si Ir Ir Ir Ir Si Si Ir Ir Ir Ir Si Si Ir Ir Ir Ir Si Si Ir Ir Ir Ir Si Si Ir Ir Ir Ir Si Si Ir Ir Ir Ir Si Si Ir Ir Ir Ir Si Si Ir Ir Ir Ir Si Si Ir Ir Ir Ir Si Si Ir Ir Ir Ir Si Si Ir Ir Ir Ir Si Si Ir Ir Ir", "substrate_atoms": 104, "positions_from_the_learned_potential_A": [[1.96, 2.75, 8.0], [0.01, 1.4, 7.98], [0.01, 0.0, 9.92], [1.96, 4.15, 9.92], [1.96, 2.77, 11.87], [0.0, 1.38, 11.87], [0.0, 0.0, 13.83], [1.96, 4.15, 13.83], [1.96, 2.77, 15.78], [0.0, 1.38, 15.78], [0.0, 5.53, 17.74], [1.96, 4.15, 17.74], [1.96, 2.77, 19.69], [0.0, 1.38, 19.69], [0.0, 0.0, 21.65], [1.96, 4.15, 21.65], [1.96, 2.77, 23.6], [0.0, 1.38, 23.6], [0.01, 22.06, 25.51], [1.96, 4.21, 25.49], [1.96, 2.69, 27.27], [0.01, 1.36, 27.39], [0.03, 0.88, 29.74], [1.97, 3.71, 29.4], [1.96, 3.64, 6.75], [0.01, 0.52, 6.78], [1.96, 8.28, 8.0], [0.01, 6.93, 7.98], [0.01, 5.53, 9.92], [1.96, 9.68, 9.92], [1.96, 8.3, 11.87], [0.0, 6.91, 11.87], [0.0, 5.53, 13.83], [1.96, 9.68, 13.83], [1.96, 8.3, 15.78], [0.0, 6.91, 15.78], [0.0, 11.06, 17.74], [1.96, 9.68, 17.74], [1.96, 8.3, 19.69], [0.0, 6.91, 19.69], [0.0, 5.53, 21.65], [1.96, 9.68, 21.65], [1.96, 8.3, 23.6], [0.0, 6.91, 23.6], [0.0, 5.57, 25.54], [1.94, 9.59, 25.64], [1.96, 8.36, 27.78], [0.0, 6.86, 27.56], [0.01, 5.18, 29.29], [3.9, 8.32, 30.02], [1.96, 9.17, 6.75], [0.01, 6.05, 6.78], [1.96, 13.81, 8.0], [0.01, 12.46, 7.98], [0.01, 11.06, 9.92], [1.96, 15.21, 9.92], [1.96, 13.83, 11.87], [0.0, 12.44, 11.87], [0.0, 11.06, 13.83], [1.96, 15.21, 13.83], [1.96, 13.83, 15.78], [0.0, 12.44, 15.78], [0.0, 16.59, 17.74], [1.96, 15.21, 17.74], [1.96, 13.83, 19.69], [0.0, 12.44, 19.69], [0.0, 11.06, 21.65], [1.96, 15.21, 21.65], [1.96, 13.83, 23.6], [0.0, 12.44, 23.6], [3.89, 10.96, 25.5], [1.94, 15.24, 25.6], [1.9, 13.79, 27.49], [3.86, 12.44, 27.33], [3.84, 11.44, 29.48], [1.79, 14.21, 29.87], [1.96, 14.7, 6.75], [0.01, 11.58, 6.78], [1.96, 19.34, 8.0], [0.01, 17.99, 7.98], [0.01, 16.59, 9.92], [1.96, 20.74, 9.92], [1.96, 19.36, 11.87], [0.0, 17.98, 11.87], [0.0, 16.59, 13.83], [1.96, 20.74, 13.83], [1.96, 19.36, 15.78], [0.0, 17.97, 15.78], [0.0, 0.0, 17.74], [1.96, 20.74, 17.74], [1.96, 19.36, 19.69], [0.0, 17.97, 19.69], [0.0, 16.59, 21.65], [1.96, 20.74, 21.65], [1.96, 19.36, 23.6], [0.0, 17.97, 23.6], [3.9, 16.63, 25.6], [1.97, 20.71, 25.58], [1.98, 19.46, 27.63], [0.03, 18.11, 27.51], [0.13, 17.11, 29.66], [1.94, 20.45, 29.9], [1.96, 20.23, 6.75], [0.01, 17.11, 6.78], [2.01, 21.85, 43.65], [2.01, 19.49, 43.48], [0.05, 15.82, 43.25], [0.05, 18.26, 42.83], [0.05, 20.84, 42.05], [2.01, 16.56, 41.84], [2.01, 19.21, 41.0], [2.01, 21.7, 40.92], [0.05, 17.89, 40.46], [0.05, 15.52, 40.11], [0.05, 20.19, 39.38], [2.01, 17.2, 39.08], [2.01, 21.87, 38.37], [2.0, 19.46, 38.09], [0.05, 15.78, 37.71], [0.05, 18.19, 37.42], [0.05, 20.89, 36.7], [2.01, 16.51, 36.4], [2.02, 19.21, 35.62], [2.0, 21.58, 35.32], [0.08, 17.96, 34.93], [0.06, 15.51, 34.77], [0.06, 20.17, 33.86], [2.07, 17.15, 33.67], [1.98, 21.91, 32.89], [2.12, 19.47, 32.41], [0.06, 15.73, 32.38], [0.22, 18.15, 31.94], [3.89, 20.88, 31.1], [2.11, 16.29, 30.92], [2.01, 14.47, 43.65], [2.01, 12.12, 43.48], [0.05, 8.44, 43.25], [0.05, 10.88, 42.83], [0.05, 13.47, 42.05], [2.01, 9.18, 41.84], [2.01, 11.84, 41.0], [2.01, 14.32, 40.92], [0.05, 10.52, 40.46], [0.05, 8.15, 40.11], [0.05, 12.82, 39.38], [2.01, 9.83, 39.08], [2.01, 14.5, 38.37], [2.0, 12.09, 38.09], [0.05, 8.41, 37.71], [0.05, 10.81, 37.42], [0.05, 13.51, 36.7], [2.01, 9.16, 36.44], [2.0, 11.85, 35.68], [2.01, 14.23, 35.41], [0.05, 10.61, 35.0], [0.05, 8.22, 34.84], [0.03, 12.71, 33.91], [2.01, 9.91, 33.65], [1.94, 14.41, 33.03], [1.99, 12.08, 32.38], [0.06, 8.55, 32.49], [0.05, 10.77, 31.79], [3.73, 13.56, 31.11], [1.96, 9.63, 29.93], [2.01, 7.1, 43.65], [2.01, 4.74, 43.48], [0.05, 1.07, 43.25], [0.05, 3.51, 42.83], [0.05, 6.1, 42.05], [2.01, 1.81, 41.84], [2.01, 4.47, 41.0], [2.01, 6.95, 40.92], [0.05, 3.15, 40.46], [0.05, 0.77, 40.11], [0.05, 5.45, 39.38], [2.01, 2.45, 39.08], [2.01, 7.12, 38.37], [2.0, 4.71, 38.09], [0.05, 1.03, 37.71], [0.05, 3.44, 37.42], [0.05, 6.14, 36.7], [2.0, 1.75, 36.4], [2.0, 4.45, 35.66], [2.0, 6.86, 35.43], [0.05, 3.28, 34.84], [0.04, 0.75, 34.74], [0.05, 5.56, 34.03], [2.0, 2.41, 33.74], [2.0, 7.28, 33.12], [2.0, 5.02, 32.24], [0.03, 1.12, 32.28], [0.04, 3.6, 32.22], [0.04, 6.36, 31.41], [1.98, 2.03, 31.01]], "relaxed_positions_A": [[1.96, 2.75, 8.0], [0.01, 1.4, 7.98], [0.01, 0.0, 9.92], [1.96, 4.15, 9.92], [1.96, 2.77, 11.87], [0.0, 1.38, 11.87], [0.0, 0.0, 13.83], [1.96, 4.15, 13.83], [1.96, 2.77, 15.78], [0.0, 1.38, 15.78], [0.0, 5.53, 17.74], [1.96, 4.15, 17.74], [1.96, 2.77, 19.69], [0.0, 1.38, 19.69], [0.0, 0.0, 21.65], [1.96, 4.15, 21.65], [1.96, 2.77, 23.6], [0.0, 1.38, 23.6], [0.02, 22.07, 25.52], [1.96, 4.2, 25.48], [1.97, 2.72, 27.28], [0.01, 1.38, 27.39], [0.03, 0.93, 29.76], [1.97, 3.72, 29.42], [1.96, 3.64, 6.75], [0.01, 0.52, 6.78], [1.96, 8.28, 8.0], [0.01, 6.93, 7.98], [0.01, 5.53, 9.92], [1.96, 9.68, 9.92], [1.96, 8.3, 11.87], [0.0, 6.91, 11.87], [0.0, 5.53, 13.83], [1.96, 9.68, 13.83], [1.96, 8.3, 15.78], [0.0, 6.91, 15.78], [0.0, 11.06, 17.74], [1.96, 9.68, 17.74], [1.96, 8.3, 19.69], [0.0, 6.91, 19.69], [0.0, 5.53, 21.65], [1.96, 9.68, 21.65], [1.96, 8.3, 23.6], [0.0, 6.91, 23.6], [0.01, 5.56, 25.53], [1.94, 9.59, 25.63], [1.98, 8.32, 27.74], [0.02, 6.83, 27.53], [0.02, 5.21, 29.34], [3.95, 8.46, 30.14], [1.96, 9.17, 6.75], [0.01, 6.05, 6.78], [1.96, 13.81, 8.0], [0.01, 12.46, 7.98], [0.01, 11.06, 9.92], [1.96, 15.21, 9.92], [1.96, 13.83, 11.87], [0.0, 12.44, 11.87], [0.0, 11.06, 13.83], [1.96, 15.21, 13.83], [1.96, 13.83, 15.78], [0.0, 12.44, 15.78], [0.0, 16.59, 17.74], [1.96, 15.21, 17.74], [1.96, 13.83, 19.69], [0.0, 12.44, 19.69], [0.0, 11.06, 21.65], [1.96, 15.21, 21.65], [1.96, 13.83, 23.6], [0.0, 12.44, 23.6], [3.89, 10.96, 25.5], [1.95, 15.25, 25.59], [1.91, 13.82, 27.5], [3.88, 12.45, 27.31], [3.67, 11.62, 29.52], [1.79, 14.25, 29.87], [1.96, 14.7, 6.75], [0.01, 11.58, 6.78], [1.96, 19.34, 8.0], [0.01, 17.99, 7.98], [0.01, 16.59, 9.92], [1.96, 20.74, 9.92], [1.96, 19.36, 11.87], [0.0, 17.98, 11.87], [0.0, 16.59, 13.83], [1.96, 20.74, 13.83], [1.96, 19.36, 15.78], [0.0, 17.97, 15.78], [0.0, 0.0, 17.74], [1.96, 20.74, 17.74], [1.96, 19.36, 19.69], [0.0, 17.97, 19.69], [0.0, 16.59, 21.65], [1.96, 20.74, 21.65], [1.96, 19.36, 23.6], [0.0, 17.97, 23.6], [3.91, 16.64, 25.61], [1.97, 20.72, 25.57], [1.98, 19.51, 27.65], [0.03, 18.12, 27.54], [0.12, 17.11, 29.71], [1.96, 20.52, 29.91], [1.96, 20.23, 6.75], [0.01, 17.11, 6.78], [2.01, 21.85, 43.74], [2.0, 19.5, 43.56], [0.05, 15.82, 43.34], [0.05, 18.26, 42.92], [0.05, 20.85, 42.14], [2.0, 16.56, 41.93], [2.01, 19.22, 41.09], [2.01, 21.7, 41.01], [0.05, 17.9, 40.55], [0.05, 15.53, 40.2], [0.05, 20.2, 39.46], [2.0, 17.21, 39.17], [2.0, 21.88, 38.46], [2.0, 19.47, 38.18], [0.05, 15.79, 37.8], [0.05, 18.19, 37.51], [0.05, 20.89, 36.79], [2.01, 16.49, 36.45], [2.01, 19.21, 35.7], [2.0, 21.58, 35.35], [0.07, 17.93, 35.04], [0.05, 15.5, 34.81], [0.06, 20.14, 33.92], [2.05, 17.19, 33.71], [1.98, 21.91, 32.95], [2.09, 19.5, 32.43], [0.05, 15.75, 32.44], [0.17, 18.15, 31.98], [3.92, 20.92, 31.13], [2.09, 16.3, 30.96], [2.01, 14.48, 43.74], [2.0, 12.12, 43.56], [0.05, 8.45, 43.34], [0.05, 10.89, 42.92], [0.05, 13.48, 42.14], [2.0, 9.19, 41.93], [2.01, 11.85, 41.09], [2.01, 14.33, 41.01], [0.05, 10.53, 40.55], [0.05, 8.15, 40.2], [0.05, 12.83, 39.46], [2.0, 9.83, 39.17], [2.0, 14.5, 38.46], [2.0, 12.09, 38.18], [0.05, 8.41, 37.8], [0.05, 10.82, 37.51], [0.05, 13.52, 36.79], [2.0, 9.16, 36.51], [1.99, 11.84, 35.78], [2.01, 14.19, 35.42], [0.05, 10.57, 35.11], [0.05, 8.21, 34.92], [0.02, 12.63, 33.94], [2.02, 9.95, 33.66], [1.94, 14.38, 33.06], [1.99, 12.07, 32.39], [0.06, 8.58, 32.6], [0.08, 10.76, 31.76], [3.73, 13.57, 31.11], [2.02, 9.66, 29.81], [2.01, 7.11, 43.74], [2.0, 4.75, 43.56], [0.05, 1.08, 43.34], [0.05, 3.52, 42.92], [0.05, 6.1, 42.14], [2.0, 1.82, 41.93], [2.01, 4.47, 41.09], [2.01, 6.95, 41.01], [0.05, 3.15, 40.55], [0.05, 0.78, 40.2], [0.05, 5.45, 39.46], [2.0, 2.46, 39.17], [2.0, 7.13, 38.46], [2.0, 4.72, 38.18], [0.05, 1.04, 37.8], [0.05, 3.45, 37.51], [0.05, 6.14, 36.79], [2.01, 1.73, 36.47], [2.0, 4.47, 35.75], [2.0, 6.86, 35.5], [0.05, 3.25, 34.96], [0.05, 0.76, 34.8], [0.05, 5.52, 34.11], [2.0, 2.45, 33.8], [2.01, 7.25, 33.19], [2.0, 5.05, 32.28], [0.03, 1.15, 32.36], [0.04, 3.63, 32.22], [0.05, 6.46, 31.45], [1.99, 2.01, 31.04]], "largest_force_eV_per_A": 0.055}, "notes_on_the_results": {"warnings": ["Alone, the slab of SiGe has states deep in its gap, as a face that isn't fully reconstructed does. Its bare levels, the dipole and the work may therefore be far from a real surface's, and so may the line-up where the crystals hardly bond.", "The Fermi level has reached r²SCAN's own valence band, whose carriers hold it back, so the barriers are less sure. The edges are read just behind the relaxed atoms.", "The joined cell has rearranged, moving an atom of Si in SiGe by 2.4 Å and an atom of Ir in Ir₂Si by 1.3 Å, and another search could end elsewhere.", "The crystals have begun to react or mix, and the values include that. These atoms have lost at least half of their shortest bonds to their own crystal, and are bonded to the other: 3 Ge of SiGe (from Si to Ir), 2 Si of SiGe (from Ge to Ir) and 1 Ir of Ir₂Si (from Si to Si).", "Alone, the slab of Ir₂Si has rearranged, moving an atom of Si by 1.8 Å. Its bare levels are that slab's, and the work is measured against it."]}, "run_times": ["structure search with the learned potential PET-MAD and D3 (194 atoms): 408 s on 16 vCPUs (Intel Xeon).", "r²SCAN+rVV10 potentials and edges of a bulk crystal in our DFT code (2 atoms): 3 s on 16 vCPUs (AMD EPYC).", "HSE06 band edges of a bulk crystal in our DFT code (2 atoms): 4 s on 16 vCPUs (AMD EPYC).", "r²SCAN+rVV10 relaxation of a slab in our DFT code, 7 runs (90 to 194 atoms): 111 to 2,566 s each on 16 vCPUs (AMD EPYC, Intel Xeon).", "r²SCAN+rVV10 single point of a slab in our DFT code, 3 runs (194 atoms): 232 to 446 s each on 60 vCPUs (AMD EPYC).", "r²SCAN+rVV10 single point of a slab in our DFT code, 4 runs (90 to 104 atoms): 62 to 219 s each on 16 vCPUs (AMD EPYC, Intel Xeon)."]}